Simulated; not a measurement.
{"series": "Adsorption of the disubstituted silanes, SiH2X2, on bare monoclinic HfO₂(-111)", "what_changes": "the group X", "about": "These values are gathered from the members' own records, and the series may have further members that aren't given here. A pair of members is compared in the methods that have both. The methods disagree on it if two put it in opposite orders, each by more than any stated margin, and it's otherwise too close to tell if one is within that margin. Signs are counted likewise. A percentage is null where the mean size is within the margin. Agreement between methods doesn't show that they're right.", "quantities": [{"quantity": "adsorption energy, in eV", "methods_and_checks": ["Plane-wave PAW DFT, with one adsorbate in a periodic slab's cell. A learned potential proposed the poses, r²SCAN+rVV10 relaxed the best, and the other functionals took its lowest structure, which they relaxed again on metals and left as it was elsewhere, so another form may be lower in them. Each value is for the lowest structure found in which the adsorbate stays whole, counted from the clean slab and the free adsorbate, and is negative for binding. A member that reacted in every start, or in effect in its lowest structure, is missing. Reactions weren't searched for and no barrier was calculated, so a member with no remark on a lower product may be only metastable too. Members can also differ in their cell, as each one's coverage shows, and unlike surfaces in their slab's thickness and in how fully they're ended."], "members": [{"member": "SiH2(NMe2)2", "note": "0.8 per nm²; N bonded to the surface's Hf at 2.26 Å; its class is unchecked against measurements", "r²SCAN+rVV10": -2.37, "rev-vdW-DF2": -1.9, "RPBE-D3": -1.74, "HSE06-D3": -2.46, "ωB97M-V": -2.53}, {"member": "SiH2(NEt2)2", "note": "0.6 per nm²; Si bonded to the surface's O at 1.72 Å; its class is unchecked against measurements", "r²SCAN+rVV10": -2.12, "rev-vdW-DF2": -1.59, "RPBE-D3": -1.57, "HSE06-D3": -2.38, "ωB97M-V": -2.19}, {"member": "SiH2(NHtBu)2", "note": "0.8 per nm²; N bonded to the surface's Hf at 2.42 Å, hydrogen-bonded; the search also met a lower product of a reaction, at -2.69 eV in r²SCAN+rVV10; its class is unchecked against measurements", "r²SCAN+rVV10": -2.51, "rev-vdW-DF2": -2.01, "RPBE-D3": -1.98, "HSE06-D3": -2.8, "ωB97M-V": -2.6}], "agreement": {"margin": 0.05, "all methods": {"on_each_member's_sign": {"agree": 3, "disagree": 0}, "on_each_pair's_order": {"agree": 3, "disagree": 0}}, "rev-vdW-DF2 against r²SCAN+rVV10": {"on_each_member's_sign": {"agree": 3, "disagree": 0}, "on_each_pair's_order": {"agree": 3, "disagree": 0}, "mean_difference": 0.5, "mean_absolute_difference_as_percent_of_the_mean_size": 21.4, "mean_absolute_difference_in_changes_between_members_as_percent_of_their_mean_size": 15.4}, "RPBE-D3 against r²SCAN+rVV10": {"on_each_member's_sign": {"agree": 3, "disagree": 0}, "on_each_pair's_order": {"agree": 3, "disagree": 0}, "mean_difference": 0.57, "mean_absolute_difference_as_percent_of_the_mean_size": 24.4, "mean_absolute_difference_in_changes_between_members_as_percent_of_their_mean_size": 25.6}, "HSE06-D3 against r²SCAN+rVV10": {"on_each_member's_sign": {"agree": 3, "disagree": 0}, "on_each_pair's_order": {"agree": 3, "disagree": 0}, "mean_difference": -0.213, "mean_absolute_difference_as_percent_of_the_mean_size": 9.1, "mean_absolute_difference_in_changes_between_members_as_percent_of_their_mean_size": 51.3}, "ωB97M-V against r²SCAN+rVV10": {"on_each_member's_sign": {"agree": 3, "disagree": 0}, "on_each_pair's_order": {"agree": 3, "disagree": 0}, "mean_difference": -0.107, "mean_absolute_difference_as_percent_of_the_mean_size": 4.6, "mean_absolute_difference_in_changes_between_members_as_percent_of_their_mean_size": 23.1}}}]}